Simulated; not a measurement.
{"formula": "Cs2LiLaAt6", "space_group": "Fm-3m", "property": "relaxed structure and formation energy", "method": {"name": "r²SCAN+rVV10", "program": "our DFT code", "known_error": "On compounds with a large volume per atom in our tests, it missed measured formation enthalpies by 0.06 eV per atom and volumes by 1.7% on average."}, "notes": ["A learned potential took the relaxation's first steps, and DFT finished it. No distortion of lower symmetry was looked for, except any that an order of spins or orbitals brings, so the crystal may be unstable against one.", "The values with spin–orbit coupling rest on a further run, with no atom moved. All the others leave it out. In our tests on six compounds, our DFT code and VASP differed by 0.01 eV per atom on average in the coupling's effect on the formation energy.", "The hull is built from a list of measured and predicted phases of these elements, in the same method. Most of those were relaxed by a learned potential and then loosely by DFT, which in a few left the potential's cell as it was.", "Our list of phases has no other structure of this formula, so none was compared.", "Nearly all the compounds of At from which the hull is built are copies of like elements' compounds, so a missing competing phase is likelier than usual.", "Spin–orbit coupling, left out unless a result names it, is strong in At. In our r²SCAN tests it raised four astatides' formation energies by 0.2 eV per At atom, lowered KAtF₄'s by as much, and narrowed the astatides' gaps by up to 0.9 eV.", "Astatine has no stable isotope, so this crystal is radioactive.", "The gap in r²SCAN+rVV10 is typically 20 to 30% too narrow, by our tests.", "With spin–orbit coupling a gap in r²SCAN+rVV10 is usually too narrow, so it needn't be nearer the real one than the gap without."], "values": {"formation_energy_eV_per_atom": -1.454, "energy_above_hull_meV_per_atom": 23, "band_gap_eV": 3.12, "gap_is_direct": true, "least_direct_gap_eV": 3.12, "density_g_per_cm3": 5.81, "volume_Å3_per_atom": 47.8, "magnetic_order": "none", "formation_energy_with_spin_orbit_eV_per_atom": -1.331, "band_gap_with_spin_orbit_eV": 2.56, "least_direct_gap_with_spin_orbit_eV": 2.56, "dimensions_of_bonding": 3, "is_polar": false, "nearest_neighbours_Å": {"Li–At": 3.0, "La–At": 3.21, "Cs–At": 4.39}, "neighbours": {"Cs": "12 At at 4.39 Å [CsAt₁₂ cuboctahedron]", "Li": "6 At at 3.00 Å [LiAt₆ octahedron]", "La": "6 At at 3.21 Å [LaAt₆ octahedron]", "At": "1 Li at 3.00 Å, 1 La at 3.21 Å and 4 Cs at 4.39 Å"}, "lowest_mixture_of_other_formulas": [{"formula": "Cs3LaAt6", "space_group": "P4_2/m", "share_of_atoms": 0.667, "formation_energy_eV_per_atom": -1.572, "structure_is_by_analogy": true}, {"formula": "LiAt", "space_group": "P6_3/mmc", "share_of_atoms": 0.2, "formation_energy_eV_per_atom": -1.147, "structure_is_by_analogy": true}, {"formula": "LaAt3", "space_group": "Cmcm", "share_of_atoms": 0.133, "formation_energy_eV_per_atom": -1.492, "structure_is_by_analogy": true}], "energy_above_that_mixture_meV_per_atom": 23}, "structure": {"cell": {"a": 12.412}, "sites": [["Cs", "8c", 0.25, 0.25, 0.25], ["Li", "4a", 0, 0, 0], ["La", "4b", 0.5, 0.5, 0.5], ["At", "24e", 0.2416, 0, 0]], "relaxed_in": "r²SCAN+rVV10", "before_relaxation": {"source": "a guess, made by putting other elements into another crystal's structure, with its cell estimated from like compounds, by learned potentials and a fit to DFT's volumes", "space_group": "Fm-3m", "cell": {"a": 12.4}, "sites": [["Cs", "8c", 0.25, 0.25, 0.25], ["Li", "4a", 0, 0, 0], ["La", "4b", 0.5, 0.5, 0.5], ["At", "24e", 0.2413, 0, 0]]}}, "notes_on_the_results": {"notes": ["The formation energy is relative to bcc Cs, bcc Li, double hcp La and solid At₂ (a calculated form, as the solid has never been made).", "The relaxed crystal is itself among the listed phases, one built by analogy with a form of Cs₂LiPrI₆.", "No moments survive from a start with parallel spins.", "The band gap is direct, at Γ."]}, "run_times": {"relaxation_and_ground_state": ["The learned potential PET-MAD, first guess at the structure, which DFT may not use (10 atoms): 11 s on 4 vCPUs (Intel Xeon).", "Our DFT code, r²SCAN+rVV10 single point, 2 runs (10 atoms): 22 s (16 k-points) and 63 s (3×3×3 k-mesh, spin-polarised) on 4 vCPUs (Intel Xeon).", "Our DFT code, r²SCAN+rVV10 relaxation (10 atoms, 3×3×3 k-mesh, 14 steps): 4.7 min on 4 vCPUs (Intel Xeon).", "Our DFT code, r²SCAN+rVV10 relaxation (10 atoms, 5×5×5 k-mesh, 2 steps): 21 s on 16 vCPUs (Intel Xeon).", "Our DFT code, r²SCAN+rVV10 single point with band energies, 2 runs (10 atoms, 3×3×3 k-mesh): 11 s (bands at 2 k-points) and 46 s (bands at 22 k-points) on 4 vCPUs.", "Our DFT code, r²SCAN+rVV10+SOC single point with band energies, 2 runs (10 atoms, 16 k-points): 72 s (bands at 7 k-points) and 2.6 min (with a search for the band edges over many further k-points) on 16 vCPUs (Intel Xeon).", "Together these used 96 vCPU-minutes."]}}